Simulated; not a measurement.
{"series": "Paramagnetic Hf on a cation's site, where that cation's formal charge and the defect's charge add to +2, with S = 1", "what_changes": "the host or the site, and with them perhaps the atom that holds the spin", "about": "These values are gathered from the members' own records, and the series may have further members that aren't given here. A pair of members is compared in the methods that have both. The methods disagree on it if two put it in opposite orders, each by more than any stated margin, and it's otherwise too close to tell if one is within that margin. Signs are counted likewise. A percentage is null where the mean size is within the margin. Agreement between methods doesn't show that they're right.", "quantities": [{"quantity": "the isotropic hyperfine coupling of ¹⁷⁷Hf, in MHz", "methods_and_checks": ["These are calculated by DFT in VASP, in HSE06, a dielectric-dependent PBE0, r²SCAN and PBEsol, all at HSE06's static structure, with no spin–orbit coupling. Even in the hybrids, a small isotropic part can be off by tens of per cent or more for that reason, as each record's tests on radicals show. Each cell has one k-point. For the same spin density a coupling goes as 1/S. Against measured couplings, HSE06's median error in size was 7% for nuclei other than transition-metal guests' own, which passed our check, and 39% for those, which missed it: d³ and d⁵ ions were too small, and the d⁷ and d⁸ ions of Co, Ni and Cu too large."], "members": [{"member": "Hf_Al(-1) in wurtzite AlN", "note": "another state is close", "HSE06": 82.5, "DD-PBE0": 83.0, "r²SCAN": 90.0}, {"member": "Hf_Ga(-1) in zinc-blende GaP", "note": "averaged over more symmetry than its spin has in this cell", "HSE06": -11.6, "DD-PBE0": -2.49, "r²SCAN": 5.74}, {"member": "Hf_Mg(0) in rock-salt MgO", "note": "In PBEsol its spin has another shape than in HSE06, and is probably another state's.", "HSE06": -14.4, "DD-PBE0": -43.8, "r²SCAN": 25.7}]}, {"quantity": "the net spin in the space that is nearer to the guest than to any other atom, in electrons", "methods_and_checks": ["These are calculated by DFT in VASP, in HSE06, a dielectric-dependent PBE0, r²SCAN and PBEsol, all at HSE06's static structure, with no spin–orbit coupling. Even in the hybrids, a small isotropic part can be off by tens of per cent or more for that reason, as each record's tests on radicals show. Each cell has one k-point. For the same spin density a coupling goes as 1/S. Against measured couplings, HSE06's median error in size was 7% for nuclei other than transition-metal guests' own, which passed our check, and 39% for those, which missed it: d³ and d⁵ ions were too small, and the d⁷ and d⁸ ions of Co, Ni and Cu too large."], "members": [{"member": "Hf_Al(-1) in wurtzite AlN", "note": "another state is close", "HSE06": 0.711, "DD-PBE0": 0.706, "r²SCAN": 0.683, "PBEsol": 0.613}, {"member": "Hf_Ga(-1) in zinc-blende GaP", "note": "averaged over more symmetry than its spin has in this cell", "HSE06": 0.94, "DD-PBE0": 0.849, "r²SCAN": 0.859, "PBEsol": 0.717}, {"member": "Hf_Mg(0) in rock-salt MgO", "HSE06": 1.12, "DD-PBE0": 1.174, "r²SCAN": 1.066, "PBEsol": 0.848}], "agreement": {"margin": 0.02, "all methods": {"on_each_member's_sign": {"agree": 3, "disagree": 0}, "on_each_pair's_order": {"agree": 3, "disagree": 0}}, "DD-PBE0 against HSE06": {"on_each_member's_sign": {"agree": 3, "disagree": 0}, "on_each_pair's_order": {"agree": 3, "disagree": 0}, "mean_difference": -0.014, "mean_absolute_difference_as_percent_of_the_mean_size": 5.4, "mean_absolute_difference_in_changes_between_members_as_percent_of_their_mean_size": 35.5}, "r²SCAN against HSE06": {"on_each_member's_sign": {"agree": 3, "disagree": 0}, "on_each_pair's_order": {"agree": 3, "disagree": 0}, "mean_difference": -0.0543, "mean_absolute_difference_as_percent_of_the_mean_size": 5.9, "mean_absolute_difference_in_changes_between_members_as_percent_of_their_mean_size": 13.0}, "PBEsol against HSE06": {"on_each_member's_sign": {"agree": 3, "disagree": 0}, "on_each_pair's_order": {"agree": 3, "disagree": 0}, "mean_difference": -0.198, "mean_absolute_difference_as_percent_of_the_mean_size": 21.4, "mean_absolute_difference_in_changes_between_members_as_percent_of_their_mean_size": 42.5}}}]}